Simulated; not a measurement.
{"material": "Pm-3m SrMnO₃(100) on P-4m2 Ga₂AsP(001) [zincblende (100)]", "family": "junctions of semiconductors and insulators", "design": {"substrate": "Ga2AsP", "film": "SrMnO3", "fit": 1}, "method": "One abrupt interface between two stoichiometric slabs in vacuum, at 0 K, with the film strained to the substrate. Indices are on the axes of each space group's standard setting. Each crystal was relaxed beforehand in r²SCAN+rVV10 in VASP. The learned potential PET-MAD ranked its faces and endings, and with D3 chose the arrangement, and but for magnetic metals and some other magnets set the film's thinning and inner displacements and each slab's far face, which DFT holds as they are. r²SCAN+rVV10 in our DFT code (PAW, 480 eV, dipole correction) relaxed up to 6 Å on each side of the interface, and the same atoms of each slab alone, for up to three pairs of endings. The values are those of the pair with the highest work of separation less the cost of its two cuts, which is the potential's less what the bare slabs gain in DFT. A further search with PET-MAD and D3 then tried Ga₂AsP(001) with endings that keep alternate atoms of a plane, as on a chessboard. Its best pair of endings was relaxed in the same way, with its next if that was within 0.5 J/m², unless the potential put them over 1.5 J/m² behind the first search's best. They're ranked against single points of the first search's leading pair on that build, whose relaxed bare film they use where they share it. In that ranking the cuts' costs are from the bare slabs' DFT energies. Any lead of under 0.4 J/m² then counts as a tie, as does one against a further pair that rests on the cost of a slab whose two faces are unlike. Band edges are those of the unstrained bulk crystals in HSE06, plus any spin–orbit shift, lined up by the atoms' potentials in each slab's middle, and followed to the interface along any field there. The spin–orbit shifts of Ga₂AsP are from r²SCAN in VASP.", "check_against_measurements": {"summary": "The valence offsets were compared with published measurements on 103 pairs, whatever face was measured, and the conduction offsets on 40, many of them derived from measured gaps. They were 0.91 and 0.93 eV off (root mean square). Half of the valence offsets were within 0.38 eV, but 19 missed by over 1 eV, and the worst by 3.9 eV. Sorted afterwards, those with a face that is said to be made neutral by a partly filled plane, or with a warning of a field, did no better than predicting no change, and those with a gap of over 6 eV were about 1.2 eV off. The work and the dipole are unchecked. About a fifth of the library was added after this comparison: most of its magnets, ordered alloys and semimetals, every crystal of over 24 atoms, and those with Pr, Nd or a noble gas.", "properties": {"valence offset": {"bar": "missed, with a mean error in a change of 0.92 eV, against a bar of 0.35 and 1.76 for predicting no change", "least_change_taken_as_resolved": "0.95 eV"}, "conduction offset": {"bar": "missed, with a mean error in a change of 0.70 eV, against a bar of 0.35 and 1.42 for predicting no change", "least_change_taken_as_resolved": "0.95 eV"}}}, "known_limit": "Our DFT code often warns that a k-mesh, which is shifted off Γ, lacks the crystal's symmetry. For 107 bulk crystals with that warning, the HSE06 gaps were within 0.1 eV of VASP's. Its effect on the slabs is untested.", "warnings": ["HSE06 can miss a magnet's gap by over 1 eV. It makes those of iron(III)'s and chromium(III)'s oxides too wide, and those of manganese(II)'s compounds too narrow.", "Under this face, Ga₂AsP's ordered cell has planes with unlike shares of As and P, where a random alloy's are alike. So its bare levels and the values belong to this ordering and ending, and needn't be the alloy's.", "Ga₂AsP is a small ordered cell, which stands for a crystal whose mixed atoms are usually disordered. Its gap and band edges may differ from a random one's by a few tenths of an eV.", "Nothing tests how far the two crystals would react in time, or whether this interface could be grown. Other faces, endings or oxygen contents can give very different values."], "caution": "Some of these results are doubtful; see the notes after them.", "substrate": {"formula": "Ga2AsP", "space_group": "P-4m2", "lattice_lengths_A": [3.912, 3.912, 5.561], "face": "(001)", "cells_in_the_ending": 2, "outer_planes_before_relaxing": "P, Ga₂ at 1.3 Å, As₂ at 2.8 Å", "on_the_relaxed_bare_face": "each element's outermost atom lies at a depth of 0.0 Å for P, 1.7 Å for Ga and 3.0 Å for As", "hse06_gap_eV": 1.76, "r2scan_rvv10_gap_without_spin_orbit_coupling_eV": 1.45, "spin_orbit_coupling_included": true, "bare_ionisation_energy_eV": null, "bare_electron_affinity_eV": null}, "film": {"formula": "SrMnO3", "space_group": "Pm-3m", "lattice_lengths_A": [3.789, 3.789, 3.789], "face": "(100)", "cells_in_the_ending": 1, "outer_planes_before_relaxing": "Mn₂O₄, Sr₂O₂ at 1.9 Å", "on_the_relaxed_bare_face": "each element's outermost atom lies at a depth of 0.0 Å for O, 0.1 Å for Mn and 1.8 Å for Sr", "space_group_note": "The group is that without the spins. The cell was relaxed in a magnetic order of lower symmetry.", "note": "The lattice lengths are the unstrained crystal's, and the bare levels the strained film's.", "hse06_gap_eV": 1.95, "r2scan_rvv10_gap_without_spin_orbit_coupling_eV": 0.96, "spin_orbit_coupling_included": false, "bare_ionisation_energy_eV": 7.81, "bare_electron_affinity_eV": 5.85}, "fit": "1 cell of SrMnO₃(100) on 2 of Ga₂AsP(001), with [01-1] along [110], in 30.6 Å² and 92 atoms; the film is strained by +3.3% and +3.3% in the plane and −1.9% along its normal", "values": {"valence_offset_eV": -0.76, "conduction_offset_eV": -0.57, "work_of_separation_J_per_m2": null, "shortest_distance_across_A": 1.59, "interface_dipole_eV": null, "alignment": "staggered (type II), with the lower conduction edge in SrMnO₃ and the higher valence edge in Ga₂AsP"}, "standard_errors": {"work_of_separation_J_per_m2": null, "valence_offset_eV": 0.39, "conduction_offset_eV": 0.39, "interface_dipole_eV": null, "shortest_distance_across_A": 0.15}, "definitions": {"valence_offset_eV": "The film's valence edge less the substrate's.", "conduction_offset_eV": "The film's conduction edge less the substrate's.", "work_of_separation_J_per_m2": "The energy to part the interface into two relaxed slabs, with the film still strained.", "shortest_distance_across_A": "The shortest distance between an atom of the substrate and one of the film.", "interface_dipole_eV": "How far joining raises the film's levels against the substrate's, from where a common vacuum level puts them.", "standard_errors": "Rough allowances for tied endings, a field in a slab, charge in r²SCAN's bands or a semimetal's gap on the k-mesh. They aren't statistical, and leave out the method's own error."}, "search": ["Ga₂AsP(001) is made neutral by a partly filled outer plane, and ends, before relaxing and in 2 cells of its face, in P, Ga₂ at 1.3 Å, As₂ at 2.8 Å", "SrMnO₃ ends, before relaxing and in one cell of its face, in Mn₂O₄, Sr₂O₂ at 1.9 Å", "Ga₂AsP's indices are on its ordered cell's axes, and its (001) is the (100) face of its parent zincblende", "the potential has no spin, and was given Ge in place of Mn"], "other_endings": null, "bonding": "shortest distance across 1.59 Å (O–P, the film's atom first); contacts within 1.17 times their covalent radii and 0.7 Å of both atoms' shortest: O–P 3.3 per nm² at 1.59 Å, O–Ga 6.5 per nm² at 1.88–1.89 Å", "magnetism": ["bulk SrMnO₃ is antiferromagnetic, with 2.7 µB on Mn, which came lowest from 4 collinear starts in VASP's r²SCAN before it was relaxed, by 11 meV for each magnetic atom; longer and non-collinear orders weren't tried, and the real crystal's may differ", "in our DFT code, by Hirshfeld's partition and not in VASP's spheres, its magnetic atoms nearest the interface have 3.4 µB on Mn, against 2.5 µB on Mn at the bare face; inside the slab they have 2.6 µB on Mn", "SrMnO₃'s cells are counted as magnetic ones, and its slab's moments needn't cancel", "SrMnO₃'s edges leave out spin–orbit coupling", "with spins started as in the bulk, the joined cell has 0.0 µB, and its parts 0.0"], "moments_of_the_structures_atoms_bohr_magnetons": [0.0, -0.0, -0.0, 0.0, 0.0, 0.0, 0.0, 0.0, 0.0, 0.0, 0.0, 0.0, 0.0, 0.0, 0.0, -0.0, 0.0, 0.0, -0.0, 0.0, 0.0, 0.0, -0.0, 0.0, 0.0, 0.0, -0.0, 0.0, 0.0, -0.0, 0.0, -0.01, -0.0, 0.08, -0.0, -0.08, 2.61, -0.0, -0.0, -2.61, 0.0, 0.0, 0.0, -0.01, 0.0, 0.01, 2.59, 0.0, -0.0, -2.59, -0.0, -0.0, -0.0, -0.0, -0.0, 0.0, 2.58, 0.0, 0.0, -2.58, -0.0, -0.0, -0.0, 0.0, -0.0, -0.0, 2.6, -0.0, -0.0, -2.6, 0.0, 0.0, -0.0, 0.01, -0.0, 0.01, 2.54, 0.0, 0.01, -2.56, -0.02, -0.02, -0.0, 0.04, 0.01, -0.03, 3.43, -0.05, 0.02, -3.4, 0.05, -0.01], "structure": {"cell_A": [[3.912, 3.912, 0.0], [-3.912, 3.912, 0.0], [0.0, 0.0, 60.48]], "symbols": "P Ga Ga As As Ga Ga P P Ga Ga As As Ga Ga P P Ga Ga As As Ga Ga P P Ga Ga As As Ga Ga P Sr O Sr O Mn O O Mn O O Sr O Sr O Mn O O Mn O O Sr O Sr O Mn O O Mn O O Sr O Sr O Mn O O Mn O O Sr O Sr O Mn O O Mn O O Sr O Sr O Mn O O Mn O O", "substrate_atoms": 32, "positions_from_the_learned_potential_A": [[1.92, 1.96, 7.93], [1.95, 3.42, 9.62], [-1.96, 4.41, 9.61], [-0.0, 0.0, 10.96], [-0.01, 3.92, 10.96], [0.02, 5.87, 12.42], [-0.02, 1.96, 12.41], [1.96, 1.96, 13.76], [1.96, 5.87, 13.76], [1.96, 3.91, 15.1], [-1.96, 3.91, 15.1], [0.0, 0.0, 16.54], [0.0, 3.91, 16.54], [0.0, 5.87, 17.98], [0.0, 1.96, 17.98], [1.96, 1.96, 19.32], [1.96, 5.87, 19.32], [1.96, 3.91, 20.66], [-1.96, 3.91, 20.66], [0.0, 0.0, 22.1], [0.0, 3.91, 22.1], [0.0, 5.87, 23.54], [0.0, 1.96, 23.54], [1.95, 1.97, 24.88], [1.96, 5.84, 24.87], [1.94, 3.92, 26.26], [-1.98, 3.89, 26.17], [-3.88, 3.89, 27.67], [-0.06, 3.94, 27.63], [0.08, 5.87, 29.13], [0.14, 1.99, 29.01], [2.09, 5.52, 30.22], [0.14, 4.8, 52.38], [2.09, 2.84, 52.55], [0.14, 0.89, 52.38], [-1.82, 2.84, 52.55], [2.09, 2.84, 50.72], [-1.82, 4.8, 50.67], [0.14, 6.75, 50.67], [-1.82, 2.84, 50.71], [2.09, 4.8, 50.67], [0.14, 2.84, 50.67], [0.13, 0.89, 48.8], [-1.82, 2.84, 48.83], [0.13, 4.8, 48.8], [2.1, 2.84, 48.83], [-1.82, 2.84, 46.96], [2.09, 4.8, 46.96], [0.14, 2.84, 46.96], [2.09, 2.84, 46.96], [-1.82, 4.8, 46.96], [0.14, 6.75, 46.96], [0.14, 4.8, 45.1], [2.09, 2.84, 45.1], [0.14, 0.89, 45.1], [-1.82, 2.84, 45.1], [2.09, 2.84, 43.25], [-1.82, 4.8, 43.25], [0.14, 6.75, 43.25], [-1.82, 2.84, 43.25], [2.09, 4.8, 43.25], [0.14, 2.84, 43.25], [0.14, 0.89, 41.39], [-1.82, 2.84, 41.39], [0.14, 4.8, 41.39], [2.09, 2.84, 41.39], [-1.82, 2.84, 39.53], [2.09, 4.8, 39.53], [0.14, 2.84, 39.53], [2.09, 2.84, 39.53], [-1.82, 4.8, 39.53], [0.14, 6.75, 39.53], [0.14, 4.8, 37.67], [2.09, 2.84, 37.67], [0.14, 0.89, 37.67], [-1.82, 2.84, 37.67], [2.12, 2.85, 35.77], [-1.83, 4.73, 35.73], [0.19, 6.76, 35.85], [-1.84, 2.84, 35.86], [2.06, 4.85, 35.81], [0.06, 2.84, 35.72], [0.06, 0.91, 33.97], [-2.03, 2.66, 33.62], [0.16, 4.82, 33.97], [2.2, 2.87, 34.01], [-1.65, 3.14, 31.94], [2.15, 4.22, 31.11], [0.13, 3.05, 32.15], [1.48, 2.36, 30.98], [-2.55, 4.65, 31.93], [-0.7, 5.86, 30.77]], "relaxed_positions_A": [[1.92, 1.96, 7.93], [1.95, 3.42, 9.62], [-1.96, 4.41, 9.61], [-0.0, 0.0, 10.96], [-0.01, 3.92, 10.96], [0.02, 5.87, 12.42], [-0.02, 1.96, 12.41], [1.96, 1.96, 13.76], [1.96, 5.87, 13.76], [1.96, 3.91, 15.1], [-1.96, 3.91, 15.1], [0.0, 0.0, 16.54], [0.0, 3.91, 16.54], [0.0, 5.87, 17.98], [0.0, 1.96, 17.98], [1.96, 1.96, 19.32], [1.96, 5.87, 19.32], [1.96, 3.91, 20.66], [-1.96, 3.91, 20.66], [0.0, 0.0, 22.1], [0.0, 3.91, 22.1], [0.0, 5.87, 23.54], [0.0, 1.96, 23.54], [1.95, 1.95, 24.9], [1.96, 5.88, 24.85], [1.91, 3.95, 26.19], [-1.92, 3.88, 26.24], [-3.94, 3.86, 27.57], [0.03, 3.92, 27.73], [0.01, 5.94, 29.15], [-0.03, 1.84, 29.01], [2.0, 6.15, 30.19], [-0.06, 5.56, 51.65], [1.89, 3.6, 51.83], [-0.06, 1.65, 51.65], [-2.02, 3.6, 51.83], [1.89, 3.6, 49.99], [-2.02, 5.56, 49.95], [-0.06, 7.51, 49.95], [-2.02, 3.6, 49.99], [1.89, 5.56, 49.95], [-0.06, 3.6, 49.95], [-0.07, 1.64, 48.08], [-2.02, 3.6, 48.11], [-0.07, 5.56, 48.08], [1.89, 3.6, 48.11], [-2.02, 3.6, 46.24], [1.89, 5.56, 46.24], [-0.07, 3.6, 46.24], [1.89, 3.6, 46.24], [-2.02, 5.56, 46.24], [-0.07, 7.51, 46.24], [-0.07, 5.56, 44.38], [1.89, 3.6, 44.38], [-0.07, 1.65, 44.38], [-2.02, 3.6, 44.38], [1.89, 3.6, 42.52], [-2.02, 5.56, 42.52], [-0.07, 7.51, 42.52], [-2.02, 3.6, 42.52], [1.89, 5.56, 42.52], [-0.07, 3.6, 42.52], [-0.07, 1.65, 40.66], [-2.02, 3.6, 40.66], [-0.07, 5.56, 40.66], [1.89, 3.6, 40.66], [-2.02, 3.6, 38.81], [1.89, 5.56, 38.81], [-0.07, 3.6, 38.81], [1.89, 3.6, 38.81], [-2.02, 5.56, 38.81], [-0.07, 7.51, 38.81], [-0.07, 5.56, 36.95], [1.89, 3.6, 36.95], [-0.07, 1.65, 36.95], [-2.02, 3.6, 36.95], [1.92, 3.52, 35.08], [-2.04, 5.56, 35.2], [-0.07, 7.51, 35.18], [-2.01, 3.65, 35.06], [1.91, 5.59, 35.0], [-0.08, 3.63, 34.98], [-0.17, 1.61, 33.33], [-2.24, 3.81, 33.17], [0.11, 5.63, 33.34], [2.08, 3.34, 33.25], [-1.66, 4.3, 31.26], [2.07, 5.11, 31.39], [-0.07, 3.65, 31.74], [1.6, 3.19, 31.33], [-3.04, 5.41, 30.63], [-0.75, 6.17, 30.86]], "largest_force_eV_per_A": 0.057}, "notes_on_the_results": {"warnings": ["Alone, the slab of Ga₂AsP has states deep in its gap, as a face that isn't fully reconstructed does. Its bare levels, the dipole and the work may therefore be far from a real surface's, and so may the line-up where the crystals hardly bond.", "Alone, the slab of SrMnO₃ carries a field, by which its bare levels were moved 0.14 eV.", "Alone, the slab of SrMnO₃ has states deep in its gap, as a face that isn't fully reconstructed does. Its bare levels, the dipole and the work may therefore be far from a real surface's, and so may the line-up where the crystals hardly bond.", "The joined cell has rearranged, moving an atom of O in SrMnO₃ by 1.6 Å, and another search could end elsewhere.", "The crystals have begun to react or mix, and the values include that. These atoms have lost at least half of their shortest bonds to their own crystal, and are bonded to the other: 1 O of SrMnO₃ (from Mn to P).", "Another arrangement ties with the reported one, so its values could have come first.", "The comparison with measurements was made on an earlier build than this pair's runs, and wasn't repeated on theirs."], "why_null": "Values of bare_ionisation_energy_eV, bare_electron_affinity_eV, work_of_separation_J_per_m2, interface_dipole_eV and other_endings that aren't known to be sound are left out."}, "run_times": ["structure search with the learned potential PET-MAD and D3 (92 atoms): 355 s on 16 vCPUs (AMD EPYC).", "r²SCAN+rVV10 potentials and edges of a bulk crystal in our DFT code, 2 runs (4 to 10 atoms): 7 to 9 s each on 16 vCPUs (AMD EPYC, Intel Xeon).", "HSE06 band edges of a bulk crystal in our DFT code, 2 runs (4 to 10 atoms): 6 to 10 s each on 16 vCPUs (AMD EPYC).", "r²SCAN+rVV10 relaxation of a slab in our DFT code, 8 runs (32 to 92 atoms): 55 to 2,810 s each on 16 vCPUs (Intel Xeon).", "r²SCAN+rVV10 single point of a slab in our DFT code, 7 runs (32 to 92 atoms): 20 to 277 s each on 16 vCPUs (AMD EPYC, Intel Xeon).", "structure search with the learned potential PET-MAD and D3 (92 atoms): 396 s on 16 vCPUs (AMD EPYC).", "r²SCAN+rVV10 single point of a slab, with spin, in our DFT code, 3 runs (92 atoms): 235 to 338 s each on 16 vCPUs (Intel Xeon).", "r²SCAN+rVV10 single point of a slab in our DFT code, 3 runs (32 atoms): 22 to 139 s each on 8 vCPUs (AMD EPYC, Intel Xeon).", "r²SCAN+rVV10 single point of a slab, with spin, in our DFT code (60 atoms): 137 s on 8 vCPUs (Intel Xeon).", "potentials and band edges of a bulk crystal in our DFT code, in r²SCAN+rVV10, 2 runs (4 to 10 atoms): 4 to 11 s each on 16 vCPUs (AMD EPYC, Intel Xeon).", "r²SCAN+rVV10 relaxation of a slab in our DFT code, 3 runs (92 atoms): 1,327 to 3,347 s each on 32 vCPUs (AMD EPYC, Intel Xeon).", "r²SCAN+rVV10 relaxation of a slab in our DFT code, 2 runs (32 atoms): 77 to 84 s each on 8 vCPUs (Intel Xeon).", "energies of bare slabs, with their faces cut and relaxed, in the learned potential PET-MAD with D3, 2 runs (32 atoms): 24 to 34 s each on 4 vCPUs (AMD EPYC).", "HSE06 band edges of Ga₂AsP, at listed points and over the zone, in our DFT code (4 atoms): 11 s on 16 vCPUs (Intel Xeon).", "HSE06 band edges of SrMnO₃, at listed points and over the zone, in our DFT code (10 atoms): 13 s on 16 vCPUs (AMD EPYC)."]}